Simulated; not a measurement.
{"material": "I4₁/amd TaBO₄(100) on Pca2₁ CoAsS(120)", "family": "junctions of semiconductors and insulators", "design": {"substrate": "CoAsS", "film": "TaBO4", "fit": 1}, "method": "One abrupt interface between two stoichiometric slabs in vacuum, at 0 K, with the film strained to the substrate. Indices are on the axes of each space group's standard setting. Each crystal was relaxed beforehand in r²SCAN+rVV10 in VASP. The learned potential PET-MAD ranked its faces and endings, and with D3 chose the arrangement, and but for magnetic metals and some other magnets set the film's thinning and inner displacements and each slab's far face, which DFT holds as they are. r²SCAN+rVV10 in our DFT code (PAW, 480 eV, dipole correction) relaxed up to 6 Å on each side of the interface, and the same atoms of each slab alone, for up to three pairs of endings. The values are those of the pair with the highest work of separation less the cost of its two cuts, which is the potential's less what the bare slabs gain in DFT. Band edges are those of the unstrained bulk crystals in HSE06, plus any spin–orbit shift from r²SCAN in VASP, lined up by the atoms' potentials in each slab's middle, and followed to the interface along any field there.", "check_against_measurements": {"summary": "The valence offsets were compared with published measurements on 103 pairs, whatever face was measured, and the conduction offsets on 40, many of them derived from measured gaps. They were 0.91 and 0.93 eV off (root mean square). Half of the valence offsets were within 0.38 eV, but 19 missed by over 1 eV, and the worst by 3.9 eV. Sorted afterwards, those with a face that is said to be made neutral by a partly filled plane, or with a warning of a field, did no better than predicting no change, and those with a gap of over 6 eV were about 1.2 eV off. The work and the dipole are unchecked. About a fifth of the library was added after this comparison: most of its magnets, ordered alloys and semimetals, every crystal of over 24 atoms, and those with Pr, Nd or a noble gas.", "properties": {"valence offset": {"bar": "missed, with a mean error in a change of 0.92 eV, against a bar of 0.35 and 1.76 for predicting no change", "least_change_taken_as_resolved": "0.95 eV"}, "conduction offset": {"bar": "missed, with a mean error in a change of 0.70 eV, against a bar of 0.35 and 1.42 for predicting no change", "least_change_taken_as_resolved": "0.95 eV"}}}, "warnings": ["Nothing tests how far the two crystals would react in time, or whether this interface could be grown. Other faces, endings or oxygen contents can give very different values."], "caution": "Some of these results are doubtful; see the notes after them.", "substrate": {"formula": "CoAsS", "space_group": "Pca2_1", "lattice_lengths_A": [5.544, 5.55, 5.539], "face": "(120)", "cells_in_the_ending": 1, "outer_planes_before_relaxing": "CoS, As₂S at 0.6 Å, Co₂ at 1.5 Å, As₂S₂ at 2.5 Å (the cut goes through a plane of CoAs₂S₂, and leaves it partly filled, with CoS)", "on_the_relaxed_bare_face": "each element's outermost atom lies at a depth of 0.0 Å for S, 0.4 Å for Co and 0.5 Å for As", "hse06_gap_eV": 1.78, "r2scan_rvv10_gap_without_spin_orbit_coupling_eV": 1.12, "spin_orbit_coupling_included": true, "bare_ionisation_energy_eV": 5.74, "bare_electron_affinity_eV": 3.96}, "film": {"formula": "TaBO4", "space_group": "I4_1/amd", "lattice_lengths_A": [6.203, 6.203, 5.486], "face": "(100)", "cells_in_the_ending": 1, "outer_planes_before_relaxing": "O₂, Ta₂B₂O₄ at 1.1 Å, O₂ at 2.2 Å", "on_the_relaxed_bare_face": "each element's outermost atom lies at a depth of 0.0 Å for O, 0.9 Å for B and 1.1 Å for Ta", "note": "The lattice lengths are the unstrained crystal's, and the bare levels the strained film's.", "hse06_gap_eV": 5.29, "r2scan_rvv10_gap_without_spin_orbit_coupling_eV": 4.11, "spin_orbit_coupling_included": true, "bare_ionisation_energy_eV": 9.0, "bare_electron_affinity_eV": 3.71}, "fit": "2 cells of TaBO₄(100) on 1 of CoAsS(120), with [001] along [001], in 68.7 Å² and 252 atoms; the film is strained by +0.9% and −0.1% in the plane and −0.1% along its normal", "values": {"valence_offset_eV": -2.89, "conduction_offset_eV": 0.62, "work_of_separation_J_per_m2": 0.71, "shortest_distance_across_A": 1.94, "interface_dipole_eV": 0.37, "alignment": "straddling (type I), with the lower conduction edge in CoAsS and the higher valence edge in CoAsS"}, "standard_errors": {}, "definitions": {"valence_offset_eV": "The film's valence edge less the substrate's.", "conduction_offset_eV": "The film's conduction edge less the substrate's.", "work_of_separation_J_per_m2": "The energy to part the interface into two relaxed slabs, with the film still strained.", "shortest_distance_across_A": "The shortest distance between an atom of the substrate and one of the film.", "interface_dipole_eV": "How far joining raises the film's levels against the substrate's, from where a common vacuum level puts them."}, "search": ["the learned potential PET-MAD, with D3's dispersion, relaxed 32 placings, and has a work of separation of 0.75 J/m² for this one", "CoAsS ends, before relaxing and in one cell of its face, in CoS, As₂S at 0.6 Å, Co₂ at 1.5 Å, As₂S₂ at 2.5 Å (the cut goes through a plane of CoAs₂S₂, and leaves it partly filled, with CoS)", "TaBO₄ ends, before relaxing and in one cell of its face, in O₂, Ta₂B₂O₄ at 1.1 Å, O₂ at 2.2 Å"], "other_endings": [], "bonding": "shortest distance across 1.94 Å (O–Co, the film's atom first); contacts within 1.17 times their covalent radii and 0.7 Å of both atoms' shortest: O–Co 1.5 per nm² at 1.94 Å, Ta–S 1.5 per nm² at 2.67 Å, Ta–As 1.5 per nm² at 3.14 Å", "structure": {"cell_A": [[5.539, 0.0, 0.0], [0.0, 12.399, 0.0], [0.0, 0.0, 56.0]], "symbols": "S Co As As S Co Co S As S As Co Co As S As S Co Co S As S As Co Co As S As S Co Co S As S As Co Co As S As S Co Co S As S As Co Co As S As S Co Co S As S As Co Co As S As S Co Co S As S As Co Co As S As S Co Co S As S As Co Co As S As S Co Co S As S As Co Co As S As S Co Co S As As Co S O O Ta Ta B B O O O O O O O O Ta Ta B B O O O O O O O O Ta Ta B B O O O O O O O O Ta Ta B B O O O O O O O O Ta Ta B B O O O O O O O O Ta Ta B B O O O O O O O O Ta Ta B B O O O O O O O O Ta Ta B B O O O O O O O O Ta Ta B B O O O O O O O O Ta Ta B B O O O O O O O O Ta Ta B B O O O O O O O O Ta Ta B B O O O O O O", "substrate_atoms": 108, "positions_from_the_learned_potential_A": [[3.46, 7.25, 6.96], [5.45, 7.91, 7.41], [1.94, 8.9, 7.71], [1.96, 11.44, 7.48], [0.72, 5.93, 7.62], [2.7, 5.72, 8.49], [0.09, 11.59, 8.74], [3.46, 11.46, 9.29], [4.84, 5.23, 9.31], [3.49, 2.22, 9.41], [4.84, 8.38, 9.5], [5.49, 3.01, 9.79], [2.76, 9.31, 9.87], [2.09, 3.95, 9.93], [0.68, 10.12, 10.13], [2.09, 7.1, 10.15], [0.71, 0.9, 9.99], [2.78, 0.62, 10.87], [5.53, 6.78, 11.07], [3.45, 6.49, 11.88], [4.9, 0.32, 11.81], [3.45, 9.65, 11.94], [4.87, 3.44, 11.92], [0.01, 10.47, 12.2], [2.77, 4.38, 12.25], [2.13, 11.44, 12.5], [0.68, 5.2, 12.51], [2.12, 2.15, 12.53], [0.67, 8.32, 12.58], [2.77, 8.05, 13.39], [0.0, 1.84, 13.51], [3.44, 1.56, 14.34], [4.89, 7.75, 14.34], [3.44, 4.69, 14.39], [4.89, 10.88, 14.4], [0.0, 5.52, 14.66], [2.77, 11.82, 14.73], [2.12, 6.46, 14.99], [0.67, 0.25, 14.99], [2.12, 9.59, 15.04], [0.67, 3.38, 15.05], [2.77, 3.09, 15.87], [0.0, 9.29, 15.99], [3.44, 9.0, 16.82], [4.89, 2.79, 16.83], [3.44, 12.13, 16.87], [4.89, 5.92, 16.88], [0.0, 0.56, 17.14], [2.77, 6.86, 17.21], [2.12, 1.5, 17.47], [0.67, 7.69, 17.48], [2.12, 4.63, 17.52], [0.67, 10.82, 17.53], [2.77, 10.53, 18.36], [0.0, 4.33, 18.48], [3.44, 4.04, 19.3], [4.89, 10.23, 19.31], [3.44, 7.17, 19.36], [4.89, 0.96, 19.36], [0.0, 8.0, 19.62], [2.77, 1.9, 19.69], [2.12, 8.94, 19.95], [0.67, 2.73, 19.96], [2.12, 12.07, 20.0], [0.67, 5.86, 20.01], [2.77, 5.58, 20.84], [0.0, 11.77, 20.96], [3.44, 11.49, 21.78], [4.89, 5.28, 21.79], [3.44, 2.21, 21.84], [4.89, 8.4, 21.84], [0.0, 3.04, 22.1], [2.77, 9.34, 22.17], [2.12, 3.99, 22.43], [0.67, 10.18, 22.44], [2.12, 7.11, 22.49], [0.67, 0.9, 22.49], [2.77, 0.62, 23.32], [0.0, 6.81, 23.44], [3.44, 6.53, 24.24], [4.89, 0.32, 24.3], [3.44, 9.66, 24.31], [4.9, 3.42, 24.34], [5.53, 10.48, 24.58], [2.78, 4.38, 24.64], [2.1, 11.43, 24.9], [0.68, 5.2, 24.89], [2.14, 2.14, 25.03], [0.67, 8.37, 24.94], [2.74, 8.07, 25.73], [0.01, 1.84, 25.98], [3.47, 1.57, 26.86], [4.84, 7.75, 26.65], [3.45, 4.73, 26.73], [4.84, 10.92, 26.88], [5.53, 5.56, 26.97], [2.7, 11.85, 27.03], [2.09, 6.49, 27.35], [0.71, 0.24, 27.44], [2.04, 9.63, 27.45], [0.72, 3.41, 27.58], [2.88, 3.26, 28.15], [5.44, 9.14, 28.31], [3.46, 8.93, 29.07], [4.8, 3.45, 29.43], [4.69, 5.92, 29.09], [2.68, 6.97, 29.51], [0.62, 7.6, 29.83], [5.38, 10.43, 49.04], [0.62, 1.13, 49.04], [2.21, 7.33, 47.91], [3.79, 10.43, 47.91], [0.91, 10.43, 48.09], [5.1, 1.13, 48.09], [1.93, 11.52, 48.1], [4.07, 0.05, 48.1], [1.93, 9.35, 48.1], [4.07, 8.42, 48.1], [0.46, 1.13, 46.81], [0.0, 10.43, 46.81], [2.71, 7.33, 45.97], [3.29, 10.43, 45.97], [5.09, 10.43, 44.85], [0.91, 1.13, 44.85], [3.69, 1.13, 44.85], [2.31, 10.43, 44.85], [4.65, 8.44, 44.84], [1.35, 9.32, 44.84], [4.65, 0.02, 44.84], [1.35, 11.54, 44.84], [3.28, 10.43, 43.75], [2.72, 1.13, 43.75], [5.49, 10.43, 42.86], [0.51, 1.13, 42.86], [2.31, 1.13, 41.76], [3.69, 10.43, 41.76], [0.92, 10.43, 41.76], [5.08, 1.13, 41.76], [1.9, 11.54, 41.76], [4.1, 0.03, 41.75], [1.9, 9.33, 41.76], [4.1, 8.43, 41.76], [0.51, 1.13, 40.65], [5.49, 10.43, 40.65], [2.72, 1.13, 39.76], [3.28, 10.43, 39.76], [5.08, 10.43, 38.66], [0.92, 1.13, 38.66], [3.69, 1.13, 38.66], [2.31, 10.43, 38.66], [4.67, 8.44, 38.66], [1.33, 9.33, 38.65], [4.66, 0.03, 38.66], [1.33, 11.53, 38.66], [3.28, 10.43, 37.55], [2.72, 1.13, 37.55], [5.49, 10.43, 36.66], [0.51, 1.13, 36.67], [2.32, 1.13, 35.58], [3.68, 10.43, 35.58], [0.93, 10.43, 35.58], [5.08, 1.13, 35.57], [1.88, 11.54, 35.59], [4.12, 0.02, 35.58], [1.88, 9.32, 35.57], [4.12, 8.44, 35.55], [0.53, 1.12, 34.45], [5.49, 10.45, 34.45], [2.77, 1.1, 33.6], [3.23, 10.45, 33.62], [5.01, 10.44, 32.54], [1.02, 1.13, 32.52], [3.67, 1.13, 32.35], [2.35, 10.44, 32.37], [4.7, 8.43, 32.45], [1.34, 9.34, 32.33], [4.71, 0.05, 32.32], [1.31, 11.51, 32.33], [3.41, 10.46, 31.41], [2.62, 1.15, 31.37], [5.38, 4.23, 49.04], [0.62, 7.33, 49.04], [2.21, 1.13, 47.91], [3.79, 4.23, 47.91], [0.91, 4.23, 48.09], [5.1, 7.33, 48.09], [1.93, 5.32, 48.1], [4.07, 6.25, 48.1], [1.93, 3.15, 48.1], [4.07, 2.22, 48.1], [0.46, 7.33, 46.81], [0.0, 4.23, 46.81], [2.71, 1.13, 45.97], [3.29, 4.23, 45.97], [5.09, 4.23, 44.85], [0.91, 7.33, 44.85], [3.69, 7.33, 44.85], [2.31, 4.23, 44.85], [4.65, 2.24, 44.84], [1.35, 3.12, 44.84], [4.65, 6.22, 44.84], [1.35, 5.34, 44.84], [3.28, 4.23, 43.75], [2.72, 7.33, 43.75], [5.49, 4.23, 42.86], [0.51, 7.33, 42.86], [2.31, 7.33, 41.76], [3.69, 4.23, 41.76], [0.92, 4.23, 41.76], [5.08, 7.33, 41.76], [1.9, 5.34, 41.76], [4.1, 6.23, 41.75], [1.9, 3.13, 41.76], [4.1, 2.24, 41.76], [0.51, 7.33, 40.65], [5.49, 4.23, 40.65], [2.72, 7.33, 39.76], [3.28, 4.23, 39.76], [5.08, 4.23, 38.66], [0.92, 7.33, 38.66], [3.69, 7.33, 38.66], [2.31, 4.23, 38.66], [4.67, 2.24, 38.66], [1.33, 3.13, 38.65], [4.66, 6.23, 38.66], [1.33, 5.34, 38.66], [3.28, 4.23, 37.55], [2.72, 7.33, 37.55], [5.49, 4.23, 36.66], [0.51, 7.33, 36.67], [2.31, 7.33, 35.57], [3.68, 4.23, 35.57], [0.92, 4.23, 35.56], [5.08, 7.33, 35.56], [1.88, 5.34, 35.56], [4.12, 6.22, 35.56], [1.88, 3.12, 35.56], [4.12, 2.24, 35.56], [0.53, 7.33, 34.44], [5.48, 4.23, 34.44], [2.75, 7.33, 33.58], [3.24, 4.24, 33.59], [5.02, 4.21, 32.49], [0.98, 7.34, 32.46], [3.72, 7.31, 32.45], [2.33, 4.23, 32.37], [4.68, 2.22, 32.37], [1.31, 3.14, 32.39], [4.72, 6.23, 32.42], [1.3, 5.32, 32.3], [3.34, 4.23, 31.36], [2.76, 7.27, 31.39]], "relaxed_positions_A": [[3.46, 7.25, 6.96], [5.45, 7.91, 7.41], [1.94, 8.9, 7.71], [1.96, 11.44, 7.48], [0.72, 5.93, 7.62], [2.7, 5.72, 8.49], [0.09, 11.59, 8.74], [3.46, 11.46, 9.29], [4.84, 5.23, 9.31], [3.49, 2.22, 9.41], [4.84, 8.38, 9.5], [5.49, 3.01, 9.79], [2.76, 9.31, 9.87], [2.09, 3.95, 9.93], [0.68, 10.12, 10.13], [2.09, 7.1, 10.15], [0.71, 0.9, 9.99], [2.78, 0.62, 10.87], [5.53, 6.78, 11.07], [3.45, 6.49, 11.88], [4.9, 0.32, 11.81], [3.45, 9.65, 11.94], [4.87, 3.44, 11.92], [0.01, 10.47, 12.2], [2.77, 4.38, 12.25], [2.13, 11.44, 12.5], [0.68, 5.2, 12.51], [2.12, 2.15, 12.53], [0.67, 8.32, 12.58], [2.77, 8.05, 13.39], [0.0, 1.84, 13.51], [3.44, 1.56, 14.34], [4.89, 7.75, 14.34], [3.44, 4.69, 14.39], [4.89, 10.88, 14.4], [0.0, 5.52, 14.66], [2.77, 11.82, 14.73], [2.12, 6.46, 14.99], [0.67, 0.25, 14.99], [2.12, 9.59, 15.04], [0.67, 3.38, 15.05], [2.77, 3.09, 15.87], [0.0, 9.29, 15.99], [3.44, 9.0, 16.82], [4.89, 2.79, 16.83], [3.44, 12.13, 16.87], [4.89, 5.92, 16.88], [0.0, 0.56, 17.14], [2.77, 6.86, 17.21], [2.12, 1.5, 17.47], [0.67, 7.69, 17.48], [2.12, 4.63, 17.52], [0.67, 10.82, 17.53], [2.77, 10.53, 18.36], [0.0, 4.33, 18.48], [3.44, 4.04, 19.3], [4.89, 10.23, 19.31], [3.44, 7.17, 19.36], [4.89, 0.96, 19.36], [0.0, 8.0, 19.62], [2.77, 1.9, 19.69], [2.12, 8.94, 19.95], [0.67, 2.73, 19.96], [2.12, 12.07, 20.0], [0.67, 5.86, 20.01], [2.77, 5.58, 20.84], [0.0, 11.77, 20.96], [3.44, 11.49, 21.78], [4.89, 5.28, 21.79], [3.44, 2.21, 21.84], [4.89, 8.4, 21.84], [0.0, 3.04, 22.1], [2.77, 9.34, 22.17], [2.12, 3.99, 22.43], [0.67, 10.18, 22.44], [2.12, 7.11, 22.49], [0.67, 0.9, 22.49], [2.77, 0.62, 23.32], [0.0, 6.81, 23.44], [3.43, 6.52, 24.24], [4.89, 0.32, 24.3], [3.43, 9.66, 24.31], [4.9, 3.42, 24.34], [5.54, 10.49, 24.59], [2.78, 4.37, 24.64], [2.1, 11.43, 24.9], [0.67, 5.21, 24.89], [2.14, 2.14, 25.03], [0.66, 8.36, 24.94], [2.74, 8.07, 25.76], [0.02, 1.84, 25.99], [3.49, 1.55, 26.84], [4.84, 7.74, 26.64], [3.44, 4.74, 26.72], [4.88, 10.91, 26.87], [5.53, 5.56, 26.99], [2.73, 11.83, 27.05], [2.08, 6.49, 27.36], [0.74, 0.23, 27.45], [2.08, 9.61, 27.48], [0.73, 3.44, 27.56], [2.89, 3.27, 28.15], [5.46, 9.13, 28.3], [3.49, 8.91, 29.1], [4.88, 3.43, 29.48], [4.7, 5.86, 29.11], [2.7, 6.93, 29.53], [0.64, 7.54, 29.86], [5.39, 10.42, 49.09], [0.64, 1.13, 49.09], [2.23, 7.32, 47.96], [3.8, 10.43, 47.96], [0.92, 10.42, 48.14], [5.11, 1.12, 48.14], [1.95, 11.51, 48.15], [4.09, 0.04, 48.15], [1.95, 9.34, 48.15], [4.08, 8.41, 48.15], [0.48, 1.13, 46.86], [0.02, 10.42, 46.86], [2.72, 7.32, 46.02], [3.31, 10.43, 46.02], [5.1, 10.43, 44.9], [0.93, 1.13, 44.9], [3.7, 1.13, 44.9], [2.33, 10.43, 44.9], [4.67, 8.44, 44.89], [1.36, 9.32, 44.89], [4.67, 0.02, 44.89], [1.36, 11.54, 44.89], [3.3, 10.43, 43.8], [2.74, 1.13, 43.8], [5.5, 10.43, 42.91], [0.53, 1.13, 42.91], [2.32, 1.13, 41.81], [3.71, 10.43, 41.81], [0.94, 10.43, 41.81], [5.09, 1.13, 41.81], [1.91, 11.53, 41.81], [4.12, 0.02, 41.8], [1.91, 9.32, 41.81], [4.12, 8.43, 41.81], [0.53, 1.13, 40.7], [5.5, 10.42, 40.7], [2.74, 1.13, 39.81], [3.3, 10.43, 39.81], [5.09, 10.43, 38.71], [0.94, 1.13, 38.71], [3.71, 1.13, 38.71], [2.32, 10.43, 38.71], [4.68, 8.43, 38.71], [1.35, 9.32, 38.7], [4.68, 0.02, 38.71], [1.35, 11.53, 38.71], [3.3, 10.43, 37.6], [2.74, 1.13, 37.6], [5.5, 10.43, 36.72], [0.53, 1.13, 36.72], [2.34, 1.13, 35.62], [3.7, 10.42, 35.62], [0.94, 10.43, 35.63], [5.09, 1.12, 35.62], [1.9, 11.54, 35.63], [4.13, 0.02, 35.62], [1.9, 9.32, 35.62], [4.13, 8.44, 35.6], [0.55, 1.11, 34.5], [5.49, 10.44, 34.5], [2.79, 1.08, 33.65], [3.25, 10.45, 33.67], [5.03, 10.43, 32.57], [1.02, 1.13, 32.55], [3.69, 1.12, 32.41], [2.36, 10.44, 32.41], [4.72, 8.42, 32.49], [1.35, 9.33, 32.37], [4.74, 0.05, 32.36], [1.31, 11.5, 32.37], [3.43, 10.46, 31.47], [2.63, 1.15, 31.43], [5.39, 4.22, 49.09], [0.64, 7.33, 49.09], [2.23, 1.12, 47.96], [3.8, 4.23, 47.96], [0.92, 4.22, 48.14], [5.11, 7.32, 48.14], [1.95, 5.31, 48.15], [4.09, 6.24, 48.15], [1.95, 3.14, 48.15], [4.08, 2.21, 48.15], [0.48, 7.33, 46.86], [0.02, 4.22, 46.86], [2.72, 1.13, 46.02], [3.31, 4.23, 46.02], [5.1, 4.23, 44.9], [0.93, 7.33, 44.9], [3.7, 7.33, 44.9], [2.33, 4.23, 44.9], [4.67, 2.24, 44.89], [1.36, 3.12, 44.89], [4.67, 6.22, 44.89], [1.36, 5.34, 44.89], [3.3, 4.23, 43.8], [2.74, 7.32, 43.8], [5.5, 4.23, 42.91], [0.53, 7.33, 42.91], [2.32, 7.33, 41.81], [3.71, 4.23, 41.81], [0.94, 4.23, 41.81], [5.09, 7.33, 41.81], [1.91, 5.33, 41.81], [4.12, 6.22, 41.8], [1.91, 3.12, 41.81], [4.12, 2.23, 41.81], [0.53, 7.33, 40.7], [5.5, 4.23, 40.7], [2.74, 7.33, 39.81], [3.3, 4.23, 39.81], [5.09, 4.23, 38.71], [0.94, 7.33, 38.71], [3.71, 7.33, 38.71], [2.32, 4.23, 38.71], [4.68, 2.23, 38.71], [1.35, 3.12, 38.7], [4.68, 6.22, 38.71], [1.35, 5.33, 38.71], [3.3, 4.23, 37.6], [2.74, 7.32, 37.6], [5.5, 4.23, 36.72], [0.53, 7.33, 36.72], [2.33, 7.33, 35.61], [3.7, 4.23, 35.6], [0.94, 4.22, 35.61], [5.1, 7.33, 35.6], [1.9, 5.33, 35.61], [4.13, 6.22, 35.61], [1.9, 3.11, 35.61], [4.13, 2.24, 35.61], [0.54, 7.33, 34.49], [5.49, 4.23, 34.49], [2.76, 7.32, 33.63], [3.26, 4.24, 33.64], [5.03, 4.21, 32.52], [1.01, 7.33, 32.5], [3.74, 7.31, 32.48], [2.34, 4.22, 32.42], [4.7, 2.21, 32.45], [1.32, 3.13, 32.45], [4.74, 6.23, 32.46], [1.32, 5.31, 32.35], [3.36, 4.22, 31.42], [2.78, 7.27, 31.43]], "largest_force_eV_per_A": 0.062}, "notes_on_the_results": {"warnings": ["Alone, the slab of CoAsS has states deep in its gap, as a face that isn't fully reconstructed does. Its bare levels, the dipole and the work may therefore be far from a real surface's, and so may the line-up where the crystals hardly bond.", "The joined cell has next to no gap in r²SCAN, so the offsets depend on how the states there are filled."]}, "run_times": ["structure search with the learned potential PET-MAD and D3 (252 atoms): 1,308 s on 16 vCPUs (AMD EPYC).", "r²SCAN+rVV10 potentials and edges of a bulk crystal in our DFT code, 2 runs (12 atoms): 7 to 11 s each on 16 vCPUs (AMD EPYC, Intel Xeon).", "HSE06 band edges of a bulk crystal in our DFT code, 2 runs (12 atoms): 8 to 16 s each on 16 vCPUs (AMD EPYC).", "r²SCAN+rVV10 relaxation of a slab in our DFT code, 3 runs (108 to 252 atoms): 127 to 1,868 s each on 16 vCPUs (AMD EPYC, Intel Xeon).", "r²SCAN+rVV10 single point of a slab in our DFT code, 3 runs (108 to 252 atoms): 35 to 446 s each on 16 vCPUs (AMD EPYC, Intel Xeon)."]}